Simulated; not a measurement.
{"formula": "SrHf4(AsO4)6", "space_group": "R-3", "property": "elastic stiffness", "method": {"name": "r²SCAN, from the stresses under strains of about 1% with the atoms relaxed, at 0 K", "program": "dft", "known_error": "In our tests of r²SCAN on semiconductors and insulators without moments, the bulk modulus was typically 6% from the measured one (167 crystals), and the shear modulus 4%, mostly too high (57)."}, "notes": ["The constants are the independent ones, in Voigt's notation, with x along a and y in the plane of a and b.", "The first three moduli are a polycrystal's, as Hill's means of Reuss's and Voigt's bounds, and they give the sound speeds and the Debye temperature. The hydrostatic bulk modulus is a single crystal's, in the limit of zero pressure. The minimum conductivity is Cahill's estimate of what vibrations alone would carry in the same solid fully disordered, at high temperature, and isn't the crystal's.", "An elastically stable crystal can still have unstable vibrations.", "The values leave out spin–orbit coupling.", "The remaining notes are on the crystal's structure and ground state.", "The gap in r²SCAN is typically 20 to 30% too narrow, by our tests."], "values": {"bulk_modulus_GPa": 50.8, "shear_modulus_GPa": 39.2, "young_modulus_GPa": 93.5, "poisson_ratio": 0.19, "elastically_stable": true, "elastic_constants_GPa": {"C11": 84.3, "C12": 9.6, "C13": 44.4, "C33": 127, "C44": 53.5, "C14": -10.5, "C15": -1.6}, "density_g_per_cm3": 4.92, "hydrostatic_bulk_modulus_GPa": 46.9, "bulk_modulus_bounds_GPa": [46.9, 54.7], "shear_modulus_bounds_GPa": [36.4, 42.0], "universal_anisotropy_index": 0.94, "bulk_over_shear_modulus": 1.3, "young_moduli_along_x_y_z_GPa": [66.5, 66.5, 85.0], "linear_compressibilities_along_x_y_z_per_TPa": [10.3, 10.3, 0.64], "longitudinal_sound_speed_km_per_s": 4.58, "transverse_sound_speed_km_per_s": 2.82, "mean_sound_speed_km_per_s": 3.11, "debye_temperature_K": 370, "minimum_lattice_thermal_conductivity_W_per_m_K": 0.9}, "structure": {"cell": {"a": 8.931, "c": 23.975}, "sites": [["Sr", "3a", 0, 0, 0], ["Hf", "6c", 0, 0, 0.1466], ["Hf", "6c", 0, 0, 0.3553], ["As", "18f", 0.0058, 0.2863, 0.748], ["O", "18f", 0.0044, 0.8119, 0.1914], ["O", "18f", 0.0148, 0.182, 0.0866], ["O", "18f", 0.0746, 0.2184, 0.4012], ["O", "18f", 0.0819, 0.2162, 0.6963]], "relaxed_in": "r²SCAN", "starting_structure": "a guess, made by putting other elements into another crystal's structure, and relaxing or resizing it with learned potentials"}, "ground_state": {"method": "r²SCAN", "program": "dft", "energy_above_hull_meV_per_atom": 0, "magnetic_order": "none"}, "run_times": {"this_property": ["r²SCAN relaxation in a fixed cell for the elastic constants, 5 runs (35 atoms, 50 k-points): from 22 s (4 steps) to 73 s (6 steps) on 16 vCPUs (AMD EPYC), summing to 4.5 min."]}}